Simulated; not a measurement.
{"formula": "Cs2MnVSe4", "space_group": "Fddd", "property": "magnetic ground state among collinear orders", "method": {"name": "r²SCAN+rVV10", "program": "dft", "known_error": "On insulators without a U in our tests, it told rightly whether a magnet has a net moment or is an antiferromagnet in 124 of 135, missed measured ordered moments by 0.4 μB on average, and gave an order to 9 of 22 that really have none. Its competing phases and elements may have used any of our builds. Put on one zero, their energies agreed within 0.13 meV per atom in nine of ten, but about one magnetic run in fifty ended in another state."}, "notes": ["The moments are spins alone, and a site's is that within a sphere whose radius is about 0.4 of its atom's shortest bond.", "Without a U, the gap in r²SCAN+rVV10 of a compound with moments on an open d shell can be several times too narrow."], "caution": "Some of these results are doubtful; see the notes after them.", "values": {"magnetic_order": "antiferromagnetic", "kind_of_order_is_decided_in_this_method": false, "net_moment_μB_per_formula_unit": 0.0, "site_moments_μB": {"Mn": [4.05, -4.05], "V": [0.61, -0.61]}, "list_of_orders": [{"order": "the ground state's order (spins opposed in none of the Mn–Mn pairs at 5.88 Å and half at 7.37 Å)", "energy_meV_per_magnetic_atom": -0.7}, {"order": "spins opposed in none of the Mn–Mn pairs at 5.88 Å and all at 7.37 Å", "energy_meV_per_magnetic_atom": -0.1}, {"order": "parallel spins on Mn with V opposed", "energy_meV_per_magnetic_atom": 0}, {"order": "spins opposed in all of the Mn–Mn pairs at 5.88 Å and 1/4 at 7.37 Å (0.9 μB on V)", "energy_meV_per_magnetic_atom": 35}]}, "structure": {"origin_choice": 2, "cell": {"a": 5.884, "b": 14.326, "c": 25.103}, "sites": [["Cs", "16g", -0.375, 0.125, 0.3035], ["Mn", "8a", 0.125, 0.125, 0.125], ["V", "8b", 0.125, 0.125, 0.625], ["Se", "32h", 0.1034, 0.2799, 0.9286]], "relaxed_in": "r²SCAN+rVV10", "starting_structure": "a guess, made by putting other elements into another crystal's structure, and relaxing or resizing it with learned potentials"}, "ground_state": {"method": "r²SCAN+rVV10", "program": "dft", "energy_above_hull_meV_per_atom": 21}, "notes_on_the_results": {"notes": ["By their coarse meshes of k-points, the list's energies can be several meV off.", "The crystal's relaxation moved far from the starting structure.", "The magnetic order is undecided, since the lowest states are too close to rank with confidence. One of them has a net moment of 4.0 μB per formula unit, and the values are for another. Spins are opposed in all of the Mn–V pairs at 2.94 Å. The spins form alternating (101) layers, 2.9 Å apart.", "This is the lowest state found from 24 collinear starts. The list's distances and energies, per Mn or V atom, are from rougher runs with fewer k-points, on one structure close to the final one. With the two compared states relaxed and with the full k-points, this state lies 24 meV per Mn or V atom below the state whose large Mn spins are parallel. In the rougher runs, an opposed order at −0.7 meV per Mn or V atom has a gap in r²SCAN+rVV10 that is 0.05 eV wider than parallel spins'. The list leaves out further states, from +35 up.", "A start with parallel spins that is relaxed from this order's structure ends 0.7 meV per Mn or V atom above it. So the larger difference holds a change of structure, and isn't only a coupling of the spins.", "Parallel spins gain 28 meV per Mn or V atom by a distortion that changes the crystal's symmetry, to which an opposed order led, and the comparison allows for that."]}}